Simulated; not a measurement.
{"formula": "LaAuGe2", "space_group": "Cmcm", "property": "Bader charges", "method": {"name": "r²SCAN, with Bader's analysis of the density", "program": "our DFT code", "known_error": "In our tests on over 100 crystals, our DFT code's and VASP's mean charges of an element differed by 0.01 e in the median, and by about 0.3 e at most, in perchlorates, where our DFT code's match a calculation with all the electrons."}, "notes": ["Sites are numbered by element in the order of the structure's list, and are given only where an element's atoms differ by 0.05 e or more.", "A Bader charge is not an oxidation state: in a salt it's usually smaller, and in an alloy it also counts how the atoms share the space.", "Our own script averages the atoms' charges, and gives any maximum of the density on a bond between two like atoms of a non-metal or metalloid to those atoms.", "Electrons between the atoms, as in an electride, count as an atom's unless the density has a maximum there.", "The values leave out spin–orbit coupling."], "values": {"mean_charges_e": {"La": 1.58, "Au": -1.01, "Ge": -0.29}, "charges_of_unlike_sites_e": {"Ge1": -0.65, "Ge2": 0.08}, "mean_basin_volumes_Å3": {"La": 23.2, "Au": 24.0, "Ge": 21.0}}, "structure": {"cell": {"a": 4.517, "b": 17.722, "c": 4.456}, "sites": [["La", "4c", 0, 0.1033, 0.25], ["Au", "4c", 0, 0.3259, 0.25], ["Ge", "4c", 0, 0.4676, 0.25], ["Ge", "4c", 0, 0.7522, 0.25]], "relaxed_in": "r²SCAN", "starting_structure": "a guess, made by putting other elements into another crystal's structure, and relaxing or resizing it with learned potentials"}, "ground_state": {"method": "r²SCAN", "program": "our DFT code", "energy_above_hull_meV_per_atom": 35, "magnetic_order": "none"}, "run_times": {"this_property": ["Our DFT code, r²SCAN single point with Bader charges (8 atoms, 540 k-points): 33 s on 4 vCPUs (AMD EPYC)."]}}